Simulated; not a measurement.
{"series": "added HX (1.7 per nm², or 1/3 for each (1×1) cell of the unreconstructed face), on bare rutile TiO₂(110)", "what_changes": "the halogen X", "about": "These values are gathered from the members' own records, and the series may have further members that aren't given here. A pair of members is compared in the methods that have both. The methods disagree on it if two put it in opposite orders, each by more than any stated margin, and it's otherwise too close to tell if one is within that margin. Signs are counted likewise. A percentage is null where the mean size is within the margin. Agreement between methods doesn't show that they're right.", "quantities": [{"quantity": "the mean energy of HX(g) → HX(surface, split or whole), in eV", "methods_and_checks": ["r²SCAN+rVV10, on the lowest structures that a search on learned potentials and DFT's relaxations found. A mean or a change counts from the starting surface. RPBE, rev-vdW-DF2 and HSE06 are single points on the r²SCAN+rVV10 structures and lattice, and of those only rev-vdW-DF2 has dispersion. The cell keeps the untreated lattice, so a modified layer can be strained. Energies have no zero-point, thermal or spin–orbit terms, and none is a barrier. These values haven't been checked against measurements."], "members": [{"member": "F", "note": "Back bonds broken in the cell: 2. Added atoms that lie beneath a neighbour, other than H on N, O or a halogen: 0. Still whole: 0 of the 2 HF. New bonds among the surface's own atoms: 1 Ti–O. Formed, and still on the surface: 1 H₂O (1 bonded to an atom of the surface).", "r²SCAN+rVV10": -1.69, "RPBE": -0.99, "rev-vdW-DF2": -1.48, "HSE06": -1.4}, {"member": "Cl", "note": "The added atoms lie on the surface, and break none of its back bonds. Still whole: 0 of the 2 HCl.", "r²SCAN+rVV10": -1.49, "RPBE": -0.66, "rev-vdW-DF2": -1.28, "HSE06": -1.18}, {"member": "Br", "note": "The added atoms lie on the surface, and break none of its back bonds. Still whole: 0 of the 2 HBr.", "r²SCAN+rVV10": -1.55, "RPBE": -0.68, "rev-vdW-DF2": -1.33, "HSE06": -1.21}], "agreement": {"margin": 0.03, "all methods": {"on_each_member's_sign": {"agree": 3, "disagree": 0}, "on_each_pair's_order": {"agree": 2, "disagree": 0, "too_close_to_tell": 1}}, "RPBE against r²SCAN+rVV10": {"on_each_member's_sign": {"agree": 3, "disagree": 0}, "on_each_pair's_order": {"agree": 2, "disagree": 0, "too_close_to_tell": 1}, "mean_difference": 0.8, "mean_absolute_difference_as_percent_of_the_mean_size": 50.7, "mean_absolute_difference_in_changes_between_members_as_percent_of_their_mean_size": 85.0}, "rev-vdW-DF2 against r²SCAN+rVV10": {"on_each_member's_sign": {"agree": 3, "disagree": 0}, "on_each_pair's_order": {"agree": 3, "disagree": 0}, "mean_difference": 0.213, "mean_absolute_difference_as_percent_of_the_mean_size": 13.5, "mean_absolute_difference_in_changes_between_members_as_percent_of_their_mean_size": 5.0}, "HSE06 against r²SCAN+rVV10": {"on_each_member's_sign": {"agree": 3, "disagree": 0}, "on_each_pair's_order": {"agree": 2, "disagree": 0, "too_close_to_tell": 1}, "mean_difference": 0.313, "mean_absolute_difference_as_percent_of_the_mean_size": 19.9, "mean_absolute_difference_in_changes_between_members_as_percent_of_their_mean_size": 25.0}}}, {"quantity": "the rise of the vacuum level over the slab's inside, in eV", "methods_and_checks": [{"for": ["F"], "about": "r²SCAN+rVV10, on the lowest structures that a search on learned potentials and DFT's relaxations found. A mean or a change counts from the starting surface. RPBE, rev-vdW-DF2 and HSE06 are single points on the r²SCAN+rVV10 structures and lattice, and of those only rev-vdW-DF2 has dispersion. The cell keeps the untreated lattice, so a modified layer can be strained. Energies have no zero-point, thermal or spin–orbit terms, and none is a barrier. These values haven't been checked against measurements. A rebuilt layer's shift of levels depends on the structure that its search ended in, which all the methods share. In 76 such layers a second search moved it by a mean 22% (0.24 eV) in r²SCAN+rVV10, and by up to 2 eV, with a change of sign. It moved 78 plain overlayers' shifts by a mean 4%, and seven of those by 0.05 to 0.5 eV."}, {"for": ["Cl", "Br"], "about": "r²SCAN+rVV10, on the lowest structures that a search on learned potentials and DFT's relaxations found. A mean or a change counts from the starting surface. RPBE, rev-vdW-DF2 and HSE06 are single points on the r²SCAN+rVV10 structures and lattice, and of those only rev-vdW-DF2 has dispersion. The cell keeps the untreated lattice, so a modified layer can be strained. Energies have no zero-point, thermal or spin–orbit terms, and none is a barrier. These values haven't been checked against measurements."}], "members": [{"member": "F", "r²SCAN+rVV10": 0.02, "RPBE": 0.04, "rev-vdW-DF2": 0.02, "HSE06": 0.03}, {"member": "Cl", "r²SCAN+rVV10": 0.22, "RPBE": 0.27, "rev-vdW-DF2": 0.19, "HSE06": 0.23}, {"member": "Br", "r²SCAN+rVV10": 0.28, "RPBE": 0.32, "rev-vdW-DF2": 0.22, "HSE06": 0.29}], "agreement": {"margin": 0.03, "all methods": {"on_each_member's_sign": {"agree": 2, "disagree": 0, "too_close_to_tell": 1}, "on_each_pair's_order": {"agree": 2, "disagree": 0, "too_close_to_tell": 1}}, "RPBE against r²SCAN+rVV10": {"on_each_member's_sign": {"agree": 2, "disagree": 0, "too_close_to_tell": 1}, "on_each_pair's_order": {"agree": 3, "disagree": 0}, "mean_difference": 0.0367, "mean_absolute_difference_as_percent_of_the_mean_size": 21.2, "mean_absolute_difference_in_changes_between_members_as_percent_of_their_mean_size": 11.5}, "rev-vdW-DF2 against r²SCAN+rVV10": {"on_each_member's_sign": {"agree": 2, "disagree": 0, "too_close_to_tell": 1}, "on_each_pair's_order": {"agree": 2, "disagree": 0, "too_close_to_tell": 1}, "mean_difference": -0.03, "mean_absolute_difference_as_percent_of_the_mean_size": 17.3, "mean_absolute_difference_in_changes_between_members_as_percent_of_their_mean_size": 23.1}, "HSE06 against r²SCAN+rVV10": {"on_each_member's_sign": {"agree": 2, "disagree": 0, "too_close_to_tell": 1}, "on_each_pair's_order": {"agree": 3, "disagree": 0}, "mean_difference": 0.01, "mean_absolute_difference_as_percent_of_the_mean_size": 5.8, "mean_absolute_difference_in_changes_between_members_as_percent_of_their_mean_size": 0.0}}}, {"quantity": "the energy to take off H₂O(g), in eV", "methods_and_checks": ["r²SCAN+rVV10. Each value is one local removal from the lowest structure that a search found, with ligands from within 5 Å. What stays behind was only relaxed, so a value is an upper bound, and can jump by several eV between members with the atom that was within reach and how well its hole heals. All the methods share those structures, so their agreement doesn't make such a jump a trend in etching. None has been checked against a measurement. RPBE, rev-vdW-DF2 and HSE06 are single points on the r²SCAN+rVV10 structures and lattice, and of those only rev-vdW-DF2 has dispersion. The cell keeps the untreated lattice, so a modified layer can be strained. Energies have no zero-point, thermal or spin–orbit terms, and none is a barrier."], "members": [{"member": "F", "note": "Bonds cut: 1 Ti–O. It had 2 of its 2 ligands already.", "r²SCAN+rVV10": 1.33, "RPBE": 0.47, "rev-vdW-DF2": 1.14, "HSE06": 0.98}, {"member": "Cl", "note": "Bonds cut: 3 Ti–O and 2 O–H. It had none of its 2 ligands, and took 2 from other atoms. With the rest in its lowest known form it would be 1.63 eV in r²SCAN+rVV10.", "r²SCAN+rVV10": 3.0, "RPBE": 2.08, "rev-vdW-DF2": 2.7, "HSE06": 2.69}, {"member": "Br", "note": "Bonds cut: 3 Ti–O and 2 O–H. It had none of its 2 ligands, and took 2 from other atoms. With the rest in its lowest known form it would be 1.75 eV in r²SCAN+rVV10.", "r²SCAN+rVV10": 3.18, "RPBE": 2.21, "rev-vdW-DF2": 2.85, "HSE06": 2.86}], "agreement": {"margin": 0.03, "all methods": {"on_each_member's_sign": {"agree": 3, "disagree": 0}, "on_each_pair's_order": {"agree": 3, "disagree": 0}}, "RPBE against r²SCAN+rVV10": {"on_each_member's_sign": {"agree": 3, "disagree": 0}, "on_each_pair's_order": {"agree": 3, "disagree": 0}, "mean_difference": -0.917, "mean_absolute_difference_as_percent_of_the_mean_size": 36.6, "mean_absolute_difference_in_changes_between_members_as_percent_of_their_mean_size": 5.9}, "rev-vdW-DF2 against r²SCAN+rVV10": {"on_each_member's_sign": {"agree": 3, "disagree": 0}, "on_each_pair's_order": {"agree": 3, "disagree": 0}, "mean_difference": -0.273, "mean_absolute_difference_as_percent_of_the_mean_size": 10.9, "mean_absolute_difference_in_changes_between_members_as_percent_of_their_mean_size": 7.6}, "HSE06 against r²SCAN+rVV10": {"on_each_member's_sign": {"agree": 3, "disagree": 0}, "on_each_pair's_order": {"agree": 3, "disagree": 0}, "mean_difference": -0.327, "mean_absolute_difference_as_percent_of_the_mean_size": 13.0, "mean_absolute_difference_in_changes_between_members_as_percent_of_their_mean_size": 2.2}}}]}